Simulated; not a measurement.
{"formula": "YGeSbO5", "space_group": "Pbca", "property": "orbital make-up of the electronic states", "method": {"name": "r²SCAN, with Löwdin's projections of the states", "program": "our DFT code", "known_error": "In our tests on 61 crystals, our DFT code and VASP agreed within 0.05 eV on a centre and 1 point on a share nine times in ten, but another choice of orbitals often changes a share by 10 to 60% of itself, and typically moves a centre by 0.1 eV, or by 0.3 for an early metal's d and 0.7 for a metal's p."}, "notes": ["Our DFT code projects the states on free atoms' orbitals, made orthogonal by Löwdin's method, and our own script averages over energy, so counts and shares are approximate.", "A shell's centre is the mean energy of the middle 80% of its filled states, over all its element's atoms, and its marks are the means around their 10% and 90% points. Its count includes its share of the bonds, so a formally empty shell has one too.", "What a shell has below the lowest energy that is counted, as in the 2s bands of N, O and F, is left out, so its count can be short.", "Energies are from the valence-band top, and states are counted down to −12 eV, or −17 for Ge 4s and Sb 5s. A shell may have gaps between its marks, so its centre is a mean and needn't be a level. Weight in a distant band can pull a mark far out, and the centre too.", "The shares of the highest filled and the lowest empty state are means over any states that are degenerate with them. Those within 0.3 eV can differ, since a flatter band nearby can outweigh that state.", "The rest of the states lies in shells that aren't named, such as most elements' outer s, or in no orbital, as between the atoms. Most metals' empty p shells aren't projected on, so their neighbours' counts and shares take in part of that weight.", "The d shell of Y is wide enough to take in part of the neighbours' states, so its weight in the filled states can be too high.", "These states are calculated without spin–orbit coupling, which would split Sb 5p.", "The remaining notes are on the crystal's structure and ground state.", "The gap in r²SCAN is typically 20 to 30% too narrow, by our tests."], "structure": {"cell": {"a": 5.301, "b": 15.16, "c": 10.972}, "sites": [["Y", "8c", 0.007, 0.052, 0.1407], ["Ge", "8c", 0.0116, 0.1, 0.5949], ["Sb", "8c", 0.057, 0.7342, 0.1525], ["O", "8c", 0.0661, 0.2018, 0.6711], ["O", "8c", 0.1404, 0.5238, 0.8116], ["O", "8c", 0.1723, 0.6252, 0.0352], ["O", "8c", 0.1934, 0.563, 0.5425], ["O", "8c", 0.2413, 0.1544, 0.2649]], "relaxed_in": "r²SCAN", "starting_structure": "a guess, made by putting other elements into another crystal's structure, and relaxing or resizing it with learned potentials"}, "values": {"filled_shells": {"Y 4d": {"electrons_per_atom": 1.1, "centre_eV": -3.43, "lower_mark_eV": -5.8, "upper_mark_eV": -1.8}, "Ge 4s": {"electrons_per_atom": 0.5, "centre_eV": -7.5, "lower_mark_eV": -8.7, "upper_mark_eV": -5.9}, "Ge 4p": {"electrons_per_atom": 1.0, "centre_eV": -4.54, "lower_mark_eV": -5.8, "upper_mark_eV": -2.9}, "Sb 5s": {"electrons_per_atom": 1.6, "centre_eV": -5.91, "lower_mark_eV": -9.1, "upper_mark_eV": -0.2}, "Sb 5p": {"electrons_per_atom": 1.5, "centre_eV": -3.66, "lower_mark_eV": -5.9, "upper_mark_eV": -0.2}, "O 2p": {"electrons_per_atom": 5.0, "centre_eV": -3.01, "lower_mark_eV": -6.1, "upper_mark_eV": -1.2}}, "shares_within_0.3_eV_of_the_valence_band_top_percent": {"O 2p": 56, "Sb 5s": 23, "Sb 5p": 17, "Y 4d": 1, "the rest": 3}, "shares_within_0.3_eV_of_the_conduction_band_bottom_percent": {"Sb 5p": 44, "O 2p": 13, "Ge 4s": 8, "Y 4d": 6, "Ge 4p": 2, "Sb 5s": 1, "the rest": 25}, "shares_of_the_highest_filled_state_percent": {"O 2p": 59, "Sb 5s": 22, "Sb 5p": 15, "Y 4d": 1, "the rest": 2}, "shares_of_the_lowest_empty_state_percent": {"Sb 5p": 42, "O 2p": 11, "Ge 4s": 9, "Y 4d": 2, "Sb 5s": 1, "Ge 4p": 1, "the rest": 35}}, "ground_state": {"method": "r²SCAN", "program": "our DFT code", "energy_above_hull_meV_per_atom": 0, "magnetic_order": "none"}, "run_times": {"this_property": ["Our DFT code, r²SCAN single point with density of states (64 atoms, 45 k-points, 220-point k-mesh for the density of states): 2.8 min on 16 vCPUs (AMD EPYC)."]}}